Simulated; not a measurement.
{"property": "how strain changes a point defect's energies", "host": "β-Si3N4", "formula": "Si3N4", "defect": "C on a site of Si paired with an interstitial H", "symbol": "C_Si–H_i", "method": "Plane-wave PAW DFT, in a supercell of 168 sites with one k-point away from Γ, Gaussian smearing of 0.01 eV and no symmetry, at 0 K and without vibrations, dispersion or spin–orbit coupling. Each charge starts from its own lowest site, structure and spin, which a search of many sites, rebonded shapes and random moves had found in r²SCAN and HSE06, without strain and with an older build. HSE06 relaxed the atoms to 0.005 eV/Å without strain, and to 0.01 at each strain of the series. DD-r²SCAN and r²SCAN each moved the atoms again, without strain. Each method has its own lattice and elastic constants, and its cutoff's middle is 510 eV in HSE06, 570 eV in DD-r²SCAN and 570 eV in r²SCAN. DD-r²SCAN is a dielectric-dependent global hybrid on r²SCAN, whose 24.8% of exact exchange is the inverse of r²SCAN's optical permittivity. Each relaxed cell was searched for lower electronic states. A strained one starts from the unstrained structure and magnetic order, so another form may come lower under strain. Dipoles come from the stress less the perfect supercell's, averaged over the defect's own symmetry. Charged formation energies have Kumagai and Oba's correction, with r²SCAN's static permittivity and its slope in the strain. Their dipoles take the band edge's own slope, in place of the program's estimated offset.", "known_error": "Against measurements, and as a share of their mean size, HSE06 missed the volumes of 12 dopants in Si, Ge, GaAs and diamond by 20% on average, the pressure shifts of 16 levels in Si, Ge, GaAs and InP by 19%, and the traceless dipoles of 6 defects in Si and diamond by 26%, with every clear sign right. Most of those levels' shifts are largely the band's own. No other host was checked, and so no oxide or nitride.", "definitions": "Strain and stress are positive in tension. The conventional cell's a lies along x and its b in the plane of x and y, and tensors are listed as xx, yy, zz, yz, xz and xy. The elastic dipole is minus the formation energy's slope in the strain, with the atoms' chemical potentials fixed. The relaxation volume is that energy's slope in the pressure, where 1 Å³ is 6.24 meV/GPa. It's the crystal's change of volume at a fixed number of sites. An atom's listed neighbours are only its nearest, and may leave out bonds that are over about a tenth longer. A charged defect's values depend on where its electrons go, and have the Fermi level tied to the valence band's top unless they name the conduction band. Where a strain splits either edge, dipoles and slopes take its mean, while the series takes the highest valence state and the lowest conduction one. Under biaxial strain the crystal is a film on the named plane with a free face, and under uniaxial stress a bar along the named direction with free sides, both by linear elasticity. Slopes are for the printed orientation under each equivalent plane or direction. The series takes at each sign the one that lowers the energy most, as if the defect could turn. Each charge is oriented and turned by itself, so the difference of two charges' printed slopes needn't be a level's. The values hold only for the printed form and its copies under the host's symmetry. Any form on an unlike site or along an unlike bond wasn't strained, though it can lie close in energy and have slopes of the other sign.", "notes": [], "host_crystal": {"space_group": "P6_3/m", "a_b_c_Å": {"HSE06": [7.598, 7.598, 2.903], "DD-r²SCAN": [7.566, 7.566, 2.892], "r²SCAN": [7.605, 7.605, 2.906]}, "volume_per_atom_Å3": {"HSE06": 10.36, "DD-r²SCAN": 10.24, "r²SCAN": 10.4}, "bulk_modulus_GPa": {"HSE06": 257, "DD-r²SCAN": 269, "r²SCAN": 254}, "elastic_constants_in_HSE06_GPa": {"C11": 439, "C12": 199, "C13": 116, "C33": 571, "C44": 109, "C66": 120}, "band_gap_eV": {"HSE06": 5.78, "DD-r²SCAN": 7.01, "r²SCAN": 4.99}, "gap_under_pressure_meV_per_GPa": {"HSE06": 13.8, "DD-r²SCAN": 14.1, "r²SCAN": 14.4}, "dipole_to_add_per_unit_charge_for_the_conduction_band_in_HSE06_eV": [-4.3, -4.3, 21.1, 0.0, 0.0, 0.0]}, "states": [{"charge": 1, "net_spin_μB": 0, "structure_in_HSE06": {"point_group_within_0.1_Å": "1", "in_words": "One C has 3 N at 1.37 to 1.41 Å, and lies 0.72 Å from a site of Si, which in the perfect crystal has 4 neighbours at a mean 1.73 Å. One H lies between the sites, with 1 N at 1.00 Å. The host's other largest moves are N by 0.34 Å and N by 0.34 Å.", "nearest_atoms_Å": ["C -0.04 -1.01 -0.41", "H 0.05 1.01 0.41", "N 0.14 1.61 -0.39", "N 1.32 -1.09 -0.40", "N -0.73 -0.98 -1.62", "N -0.73 -0.97 0.82"]}, "Bader_charges_and_volumes_in_HSE06": "C +1.44 e and 4.9 Å³; H +0.39 e and 2.0 Å³; the perfect host's N -2.39 e and 15.7 Å³; the perfect host's Si +3.19 e and 3.2 Å³", "elastic_dipole_eV": {"HSE06": [-6.6, 7.5, -16.7, -1.5, -1.1, 0.2], "DD-r²SCAN": [-6.9, 7.8, -17.2, -1.6, -1.1, 0.3], "r²SCAN": [-6.4, 7.6, -16.1, -1.5, -1.1, 0.3]}, "relaxation_volume_Å3": {"HSE06": -3.0, "DD-r²SCAN": -3.0, "r²SCAN": -2.9}, "relaxation_volume_with_the_Fermi_level_at_the_conduction_band_Å3": {"HSE06": -0.8, "DD-r²SCAN": -0.7, "r²SCAN": -0.6}, "slopes_of_the_formation_energy": {"meV_per_%_of_biaxial_strain": {"(0 0 1)": {"HSE06": -77, "DD-r²SCAN": -78, "r²SCAN": -76}}, "meV_per_%_of_strain_under_uniaxial_stress": {"[1 0 0]": {"HSE06": 78, "DD-r²SCAN": 82, "r²SCAN": 77}, "[1 1 0]": {"HSE06": -75, "DD-r²SCAN": -78, "r²SCAN": -76}, "[0 1 0]": {"HSE06": -70, "DD-r²SCAN": -71, "r²SCAN": -68}}}}, {"charge": -1, "net_spin_μB": 0, "structure_in_HSE06": {"point_group_within_0.1_Å": "m", "in_words": "One C lies between the sites, with 1 H at 1.09 Å and 3 N at 1.48 to 1.53 Å. One H lies between the sites, with 1 C at 1.09 Å. A site of Si, which in the perfect crystal has 4 neighbours at a mean 1.73 Å, is empty, with 3 N at 1.61 to 1.67 Å and 1 N at 1.84 Å from its middle.", "nearest_atoms_Å": ["C 0.04 0.01 0.00", "H -0.02 -1.08 0.00", "N 1.48 0.34 0.00", "N -0.70 0.39 -1.28", "N -0.70 0.39 1.29", "N 0.20 2.90 0.00"]}, "Bader_charges_and_volumes_in_HSE06": "C +0.95 e and 4.9 Å³; H +0.02 e and 5.0 Å³", "elastic_dipole_eV": {"HSE06": [-4.4, 4.4, -16.0, 0.0, 0.0, 2.3], "DD-r²SCAN": [-4.3, 4.2, -16.5, 0.0, 0.0, 2.6], "r²SCAN": [-3.9, 4.4, -15.4, 0.0, 0.0, 2.6]}, "relaxation_volume_Å3": {"HSE06": -3.1, "DD-r²SCAN": -3.0, "r²SCAN": -2.9}, "relaxation_volume_with_the_Fermi_level_at_the_conduction_band_Å3": {"HSE06": -5.3, "DD-r²SCAN": -5.3, "r²SCAN": -5.2}, "slopes_of_the_formation_energy": {"meV_per_%_of_biaxial_strain": {"(0 0 1)": {"HSE06": -65, "DD-r²SCAN": -65, "r²SCAN": -66}}, "meV_per_%_of_strain_under_uniaxial_stress": {"[1 0 0]": {"HSE06": 44, "DD-r²SCAN": 42, "r²SCAN": 40}, "[1 1 0]": {"HSE06": -78, "DD-r²SCAN": -81, "r²SCAN": -80}, "[0 1 0]": {"HSE06": -21, "DD-r²SCAN": -17, "r²SCAN": -17}}}}, {"charge": -3, "net_spin_μB": 0, "structure_in_HSE06": {"point_group_within_0.1_Å": "1", "in_words": "One C lies between the sites, with 1 H at 1.07 Å, 2 N at 1.50 to 1.51 Å and 1 Si at 2.00 Å. One H has 1 C at 1.07 Å, and lies 0.41 Å from a site of Si, which in the perfect crystal has 4 neighbours at a mean 1.73 Å. One N lies between the sites, with 2 Si at 1.66 to 1.72 Å and 1 Si at 1.88 Å. A site of N, which in the perfect crystal has 3 neighbours at a mean 1.73 Å, is empty, with 1 Si at 1.46 Å, 1 H at 1.51 Å, 1 C at 1.74 Å and 1 Si at 1.89 Å from its middle. The host's other largest moves are Si by 0.43 Å and Si by 0.43 Å.", "nearest_atoms_Å": ["C 1.04 0.40 0.43", "N -1.01 0.02 -0.90", "H 0.23 -0.08 0.94", "Si 0.58 0.27 -1.51", "N 2.26 -0.34 0.91", "N 0.92 1.84 0.89", "Si -1.83 -1.37 -0.51", "Si -2.49 1.13 -0.54"]}, "Bader_charges_and_volumes_in_HSE06": "C +0.00 e and 7.8 Å³; H +0.12 e and 3.2 Å³; N -2.34 e and 13.9 Å³", "elastic_dipole_eV": {"HSE06": [13.2, 3.1, 9.0, -4.3, 0.6, 10.2], "DD-r²SCAN": [13.9, 3.5, 9.7, -4.4, 0.8, 10.5], "r²SCAN": [14.0, 4.1, 9.6, -4.2, 0.7, 10.1]}, "relaxation_volume_Å3": {"HSE06": 5.3, "DD-r²SCAN": 5.4, "r²SCAN": 5.8}, "relaxation_volume_with_the_Fermi_level_at_the_conduction_band_Å3": {"HSE06": -1.4, "DD-r²SCAN": -1.4, "r²SCAN": -1.1}, "slopes_of_the_formation_energy": {"meV_per_%_of_biaxial_strain": {"(0 0 1)": {"HSE06": -127, "DD-r²SCAN": -135, "r²SCAN": -143}}, "meV_per_%_of_strain_under_uniaxial_stress": {"[1 0 0]": {"HSE06": -109, "DD-r²SCAN": -113, "r²SCAN": -112}, "[1 1 0]": {"HSE06": -126, "DD-r²SCAN": -132, "r²SCAN": -130}, "[0 1 0]": {"HSE06": 125, "DD-r²SCAN": 128, "r²SCAN": 118}}}}], "levels": [{"transition": "(+1/-1)", "above_the_valence_band_eV": {"HSE06": 2.87, "DD-r²SCAN": 3.4, "r²SCAN": 2.21}, "growth_of_its_distance_from_the_valence_band_meV_per_GPa": {"HSE06": 0, "DD-r²SCAN": 0, "r²SCAN": 0}, "growth_of_its_distance_from_the_conduction_band_meV_per_GPa": {"HSE06": 14, "DD-r²SCAN": 14, "r²SCAN": 14}}, {"transition": "(-1/-3)", "above_the_valence_band_eV": {"HSE06": 4.56, "DD-r²SCAN": 5.22, "r²SCAN": 3.92}, "growth_of_its_distance_from_the_valence_band_meV_per_GPa": {"HSE06": 26, "DD-r²SCAN": 26, "r²SCAN": 27}, "growth_of_its_distance_from_the_conduction_band_meV_per_GPa": {"HSE06": -12, "DD-r²SCAN": -12, "r²SCAN": -13}}], "agreement_of_the_methods": "Each of the defect's volumes and slopes has 3 methods. Of the 21 that aren't close to zero, they agree on every sign, and their range is a median 4% of the largest size. They agree on the order of the charges' volumes.", "series_in_HSE06": {"hydrostatic_pressure": {"volume_change_%": [-1.5, 0.0, 1.5], "pressure_GPa": [3.96, 0.0, -3.74], "band_gap_eV": [5.837, 5.784, 5.731], "charge_+1": {"change_in_formation_energy_meV": [-77, 0, 66], "the_same_at_the_conduction_band_meV": [-24, 0, 13], "mean_distance_from_C_to_its_3_nearest_N_Å": [1.383, 1.388, 1.392], "mean_distance_from_H_to_its_1_nearest_N_Å": [1.005, 1.004, 1.003]}, "charge_-1": {"change_in_formation_energy_meV": [-82, 0, 68], "mean_distance_from_C_to_its_1_nearest_H_Å": [1.09, 1.089, 1.088], "mean_distance_from_H_to_its_1_nearest_C_Å": [1.09, 1.089, 1.088]}, "charge_-3": {"change_in_formation_energy_meV": [122, 0, -143], "mean_distance_from_C_to_its_1_nearest_H_Å": [1.067, 1.069, 1.07], "mean_distance_from_H_to_its_1_nearest_C_Å": [1.067, 1.069, 1.07]}, "(+1/-1)_above_the_valence_band_eV": [2.87, 2.872, 2.873], "(-1/-3)_above_the_valence_band_eV": [4.664, 4.457]}, "biaxial_strain_on_(0 0 1)": {"strain_%": [-2.0, -1.0, 0.0, 1.0, 2.0], "stress_GPa": [-12.24, -6.02, 0.0, 5.8, 11.34], "volume_change_per_unit_strain": 1.59, "band_gap_eV": [5.433, 5.61, 5.784, 5.918, 5.763], "rise_of_the_valence_top_beyond_its_mean_slope_meV": [2, 1, 0, 1, 4], "charge_+1": {"change_in_formation_energy_meV": [100, 64, 0, -92, -211], "the_same_at_the_conduction_band_meV": [-251, -110, 0, 42, -232], "mean_distance_from_C_to_its_3_nearest_N_Å": [1.383, 1.385, 1.388, 1.39, 1.393], "mean_distance_from_H_to_its_1_nearest_N_Å": [1.009, 1.007, 1.004, 1.001, 1.0]}, "charge_-1": {"change_in_formation_energy_meV": [75, 51, 0, -79, -187], "mean_distance_from_C_to_its_1_nearest_H_Å": [1.089, 1.089, 1.089, 1.088, 1.088], "mean_distance_from_H_to_its_1_nearest_C_Å": [1.089, 1.089, 1.089, 1.088, 1.088]}, "charge_-3": {"change_in_formation_energy_meV": [160, 107, 0, -177, -461], "mean_distance_from_C_to_its_1_nearest_H_Å": [1.066, 1.067, 1.069, 1.07, 1.072], "mean_distance_from_H_to_its_1_nearest_C_Å": [1.066, 1.067, 1.069, 1.07, 1.072]}, "(+1/-1)_above_the_valence_band_eV": [2.86, 2.866, 2.872, 2.878, 2.884]}, "uniaxial_stress_along_[1 0 0]_unless_another_is_named": {"strain_%": [-1.0, 0.0, 1.0], "stress_GPa": [-3.38, 0.0, 3.43], "volume_change_per_unit_strain": 0.46, "band_gap_eV": [5.732, 5.784, 5.831], "charge_+1": {"direction": ["[1 0 0]", null, "[1 1 0]"], "change_in_formation_energy_meV": [-75, 0, -78], "the_same_at_the_conduction_band_meV": [-126, 0, -31], "mean_distance_from_C_to_its_3_nearest_N_Å": [1.385, 1.388, 1.388], "mean_distance_from_H_to_its_1_nearest_N_Å": [1.004, 1.004, 1.004]}, "charge_-1": {"direction": ["[1 0 0]", null, "[1 1 0]"], "change_in_formation_energy_meV": [-41, 0, -85], "mean_distance_from_C_to_its_1_nearest_H_Å": [1.089, 1.089, 1.089], "mean_distance_from_H_to_its_1_nearest_C_Å": [1.089, 1.089, 1.089]}, "charge_-3": {"direction": ["[0 1 0]", null, "[1 1 0]"], "change_in_formation_energy_meV": [-128, 0, -142], "mean_distance_from_C_to_its_1_nearest_H_Å": [1.069, 1.069, 1.069], "mean_distance_from_H_to_its_1_nearest_C_Å": [1.069, 1.069, 1.069]}, "(+1/-1)_above_the_valence_band_eV": [2.889, 2.872, 2.869]}}, "run_times": ["HSE06 relaxation and search for lower states of the perfect supercell, in the DFT code (168 atoms): 25 s on one H200.", "HSE06 relaxation and search for lower states, in the DFT code, 3 runs (169 atoms): 1,503 to 2,143 s each on 8 vCPUs (AMD EPYC 9755).", "HSE06 relaxations and searches for lower states under strain of the perfect supercell, in the DFT code, 4 runs (168 atoms): 36 to 72 s each on one H200.", "HSE06 relaxations and searches for lower states under strain of the perfect supercell, in the DFT code (168 atoms): 38 s on one H100.", "HSE06 relaxations and searches for lower states under strain, in the DFT code, 3 runs (169 atoms): 11,429 to 28,315 s each on 8 vCPUs (Intel Xeon).", "DD-r²SCAN relaxation and search for lower states of the perfect supercell, in the DFT code (168 atoms): 33 s on one H100.", "DD-r²SCAN relaxation and search for lower states, in the DFT code, 3 runs (169 atoms): 38 to 54 s each on one H100.", "r²SCAN relaxation and search for lower states of the perfect supercell, in the DFT code (168 atoms): 95 s on 8 vCPUs (AMD EPYC).", "r²SCAN relaxation and search for lower states, in the DFT code, 3 runs (169 atoms): 129 to 271 s each on 8 vCPUs (AMD EPYC, Intel Xeon)."]}